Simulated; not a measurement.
{"formula": "Y4IrPd3", "space_group": "Pmm2", "property": "plasma frequency and Fermi velocity", "method": {"name": "r²SCAN", "program": "The DFT code and BoltzTraP2 26.3.1", "known_error": "In our tests on 28 metals, its plasma frequencies missed the measured ones by 13% in the median and were mostly too high, most of all in the magnets Fe and FeSn, at 1.7 and 2.6 times the measured."}, "notes": ["BoltzTraP2 interpolated the bands from 1365 irreducible k-points. The sums over the Fermi surface are at 300 K, without spin–orbit coupling. The plasma frequency is Drude's, unscreened. All electrons are taken to have one mean free path λ, which isn't calculated. Correlations that make electrons heavier are left out."], "structure": {"cell": {"a": 3.736, "b": 4.492, "c": 10.497}, "sites": [["Y", "1a", 0, 0, 0], ["Y", "1b", 0, 0.5, 0.2661], ["Y", "1c", 0.5, 0, 0.4992], ["Y", "1d", 0.5, 0.5, 0.7831], ["Pd", "1a", 0, 0, 0.718], ["Pd", "1b", 0, 0.5, 0.5518], ["Pd", "1c", 0.5, 0, 0.2252], ["Ir", "1d", 0.5, 0.5, 0.0495]], "relaxed_in": "r²SCAN", "starting_structure": "a guess, made by putting other elements into a known structure and scaling its cell"}, "values": {"plasma_frequency_eV": 4.13, "rms_fermi_velocity_1e5_m_per_s": 4.56, "resistivity_times_mean_free_path_1e-16_ohm_m2": 14.0, "lowest_plasma_frequency_eV": 2.93, "highest_plasma_frequency_eV": 5.01, "resistivity_times_mean_free_path_along_best_axis_1e-16_ohm_m2": 10.0, "resistivity_times_mean_free_path_along_worst_axis_1e-16_ohm_m2": 29.2}, "ground_state": {"method": "r²SCAN", "program": "dft", "energy_above_hull_meV_per_atom": 15, "magnetic_order": "none"}, "notes_on_the_results": {"notes": ["The plasma frequency is 5.01 eV along b, 4.17 along a and 2.93 along c, with a root mean square of 4.13. On their own k-mesh, these sums have 0.69 states per eV and atom at the Fermi level.", "The resistivity times λ is 10.0 × 10⁻¹⁶ Ω m² along b, 12.4 along a and 29.2 along c, with a harmonic mean of 14.0."]}, "run_times": {"this_property": ["r²SCAN single point with band energies (8 atoms, 252 k-points, bands at 90 k-points): 35 s on 4 vCPUs (Intel Xeon).", "r²SCAN single point with band energies, 7 runs (8 atoms, 252 k-points): from 9 s (bands at 210 k-points) to 31 s (bands at 682 k-points) on 16 vCPUs, summing to 2.4 min.", "BoltzTraP2, band interpolation and Boltzmann transport, 4 runs (8 atoms, 6 bands): from 3 s (90 irreducible k-points) to 13 s (1,365 irreducible k-points) on 4 vCPUs (AMD EPYC), summing to 25 s.", "Together these used 42 vCPU-minutes."]}}